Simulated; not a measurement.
{"property": "nucleation of a metal on a surface: a small cluster, flat against heaped", "metal": "Mg", "atoms": 4, "substrate": "Al(111)", "series": ["Mg clusters on Al(111), by the number of atoms", "Clusters of 4 atoms on Al(111), by the metal", "Clusters of 4 Mg atoms, by the substrate"], "slab": "The slab was cut from the bulk crystal, and its lowest 32 atoms are held. Its cell has 64 atoms.", "method": "Plane-wave PAW DFT, with a dipole correction, a 3×3 k-mesh and 0.15 eV of Gaussian smearing, from which the energies are extrapolated to none. r²SCAN+rVV10 (cutoff 450 eV) chose the structures. RPBE (420 eV) and PBEsol (420 eV) relaxed those again wherever they give a value, with no wider search. Each of these has its own lattice constant. In the DFT code each final energy had a search for lower electronic states with collinear spins, which doesn't try every magnetic order. There is no spin–orbit, zero-point or thermal term, and no vibrations were calculated. The free atom is in each method's lowest state, which needn't be the real atom's.", "search": "The learned potentials PET-MAD-S v1.6.0 and PET-OMat-S v1.0.0 (with D3) relaxed 200 random, grown and altered starts, and any that split or came within 4.3 Å of its periodic image was dropped. r²SCAN+rVV10 at 450 eV on a 2×2 k-mesh shifted off Γ began to relax 12 of their low structures, and went on with 6, of which 4 had the full settings. A potential also chose some of the relaxations' steps, but every structure here ends on DFT's own forces (at most 0.06 eV/Å, or 0.08 in the other relaxed methods).", "definitions": "A cluster is heaped if an atom sits on top of others, or stands over 1.2 Å above one and clearly further from the slab, so an upright one counts. Any other is called flat, and can be tilted, puckered or even three-dimensional. Either may be a saddle. One under which a bond of the slab has parted counts apart, as reacted. Reactions, alloying and defects weren't searched for. But for their difference, the energies are of the lower of flat and heaped, and a positive binding is a gain.", "known_errors": "This method missed our own marks against measurements. In r²SCAN+rVV10, dimers' binding on metals had a median error of 47% (0.09 eV; always guessing the measured median gives 34%), too strong in 6 of 14, with the right sign in 10 of 11 changes over 0.1 eV. Lone atoms' binding, nearly all on metals, had a median error of 26% (0.53 eV; always guessing the measured median gives 15%), too strong in 21 of 26, with the right sign in 48 of 62 changes over 0.1 eV. Whether the flat cluster of six is the lower gave the observed wetting in 50 of 59 pairs, and wrongly said 'wets' in 9 and 'does not wet' in 0, while guessing that metals alone are wetted gets 50. No nitride, silica or passivated face was among these. A search of twice the effort from another seed, on 25 random pairs of this sort, ended over 0.1 eV lower for 8 of 129 structures and as much higher for 1 (by at most 1.2 eV, or 11% of that one's binding against free atoms). It found 6 forms that the first hadn't, and missed 3. With a denser mesh (and a metal one layer thicker) or a wider sheet, the binding per atom of 12 clusters of four against free atoms moved by at most 0.09 eV (2%). Heaped less flat moved by at most 0.11 eV (10% of its mean size), but for one case whose new search missed the lowest heap, by 2.0 eV.", "doubts": ["Some of these results are doubtful; see the notes after them."], "energies_eV": {"heaped less flat, for the whole cluster (positive if flat is lower)": {"r²SCAN+rVV10": 0.85, "RPBE": 0.63, "PBEsol": 0.82}, "binding per atom, against lone adatoms": {"r²SCAN+rVV10": 0.3, "RPBE": 0.27, "PBEsol": 0.28}, "binding of the last atom, against a lone adatom": {"r²SCAN+rVV10": 0.45, "RPBE": 0.43, "PBEsol": 0.45}, "energy per atom over the bulk metal": {"r²SCAN+rVV10": 0.28, "RPBE": 0.25, "PBEsol": 0.23}, "binding per atom, against free atoms": {"r²SCAN+rVV10": 1.53, "RPBE": 1.08, "PBEsol": 1.48}, "binding against two clusters, of 2 and 2 atoms": {"r²SCAN+rVV10": 0.66, "RPBE": 0.54, "PBEsol": 0.59}}, "agreement_on_the_sign": {"heaped less flat, for the whole cluster (positive if flat is lower)": "all 3 methods agree", "binding per atom, against lone adatoms": "all 3 methods agree"}, "structures_in_r²SCAN+rVV10": {"surface_cell_ang": [[11.28, 0.0], [5.64, 9.77]], "flat": {"shape": "planar", "raised_atoms": 0, "distances_between_neighbours_ang": [3.03, 3.03, 3.04, 3.04, 3.07], "each_atom's_nearest_in_the_slab_ang": ["Al 2.87, Al 2.92, Al 3.03", "Al 2.79, Al 2.93, Al 2.93", "Al 2.87, Al 2.92, Al 3.03", "Al 2.85, Al 2.85, Al 2.97"], "heights_over_the_clean_slab's_highest_atom_but_H_ang": [2.4, 2.31, 2.4, 2.33], "largest_move_of_a_slab_atom_but_H_ang": 0.08, "atoms'_Hirshfeld_moments_muB": [0.0, 0.0, 0.0, 0.0], "moment_of_the_cell_muB": 0.0, "work_function_eV": 3.56, "binding_within_the_cluster_lifted_off_and_frozen_eV": 0.83, "binding_of_that_frozen_cluster_to_the_slab_eV": 5.3, "distance_to_its_periodic_image_ang": 7.2, "atoms_from_its_middle_ang": ["Mg -0.77 1.33 0.04", "Mg 2.26 1.31 -0.05", "Mg 0.77 -1.33 0.04", "Mg -2.27 -1.31 -0.03"], "nearest_slab_atoms_ang": ["Al 3.55 2.05 -2.40", "Al -2.15 -2.92 -2.38", "Al -3.60 -0.40 -2.37", "Al -2.18 2.05 -2.35", "Al 0.69 -2.92 -2.35", "Al 2.12 -0.45 -2.39", "Al 0.67 2.06 -2.39", "Al -0.74 -0.43 -2.43"]}, "heaped": {"shape": "three-dimensional", "raised_atoms": 1, "distances_between_neighbours_ang": [2.98, 2.99, 3.0, 3.21, 3.22, 3.24], "each_atom's_nearest_in_the_slab_ang": ["Al 2.81, Al 2.94, Al 2.95", "Al 2.81, Al 2.94, Al 2.95", "Al 2.81, Al 2.94, Al 2.95", "Al 4.97"], "heights_over_the_clean_slab's_highest_atom_but_H_ang": [2.36, 2.36, 2.36, 4.7], "largest_move_of_a_slab_atom_but_H_ang": 0.07, "atoms'_Hirshfeld_moments_muB": [0.0, 0.0, 0.0, 0.3], "moment_of_the_cell_muB": 0.5, "work_function_eV": 3.54, "binding_within_the_cluster_lifted_off_and_frozen_eV": 1.7, "binding_of_that_frozen_cluster_to_the_slab_eV": 3.58, "distance_to_its_periodic_image_ang": 8.0, "atoms_from_its_middle_ang": ["Mg -1.60 0.95 -0.58", "Mg 0.01 -1.86 -0.58", "Mg 1.60 0.93 -0.59", "Mg -0.01 -0.01 1.76"], "nearest_slab_atoms_ang": ["Al 0.00 -3.31 -2.99", "Al -2.87 1.65 -2.99", "Al 2.87 1.66 -2.99", "Al 0.00 1.66 -2.94", "Al 1.44 -0.83 -2.94", "Al -1.44 -0.83 -2.93"]}}, "lone_adatom": {"binding_against_the_free_atom_eV": {"r²SCAN+rVV10": 1.23, "RPBE": 0.81, "PBEsol": 1.2}, "in_r²SCAN+rVV10": {"each_atom's_nearest_in_the_slab_ang": ["Al 2.84, Al 2.85, Al 2.85"], "heights_over_the_clean_slab's_highest_atom_but_H_ang": [2.28], "largest_move_of_a_slab_atom_but_H_ang": 0.06, "atoms'_Hirshfeld_moments_muB": [0.0], "moment_of_the_cell_muB": 0.0, "work_function_eV": 3.83}}, "free_atom's_unpaired_electrons": {"r²SCAN+rVV10": 0.0, "RPBE": 0.0, "PBEsol": 0.0}, "bulk_metal_cohesive_energy_eV": {"r²SCAN+rVV10": 1.82, "RPBE": 1.33, "PBEsol": 1.72}, "clean_slab_in_r²SCAN+rVV10": {"work_function_eV": 4.14}, "other_runs": "Those of the lone adatom, the clean slab and the other references are in this pair's record of two atoms, and each smaller cluster's in its own.", "notes_on_the_results": {"doubts": ["The program questioned the state or energy of the heaped cluster of 3 in r²SCAN+rVV10 (density_in_vacuum), the heaped cluster of 3 in RPBE (density_in_vacuum) and the heaped cluster of 3 in PBEsol (density_in_vacuum)."]}, "run_times": ["search for a cluster's structures on the learned potential PET-MAD-S v1.6.0 (68 atoms): 512 s on 8 vCPUs (AMD EPYC).", "search for a cluster's structures on the learned potential PET-OMat-S v1.0.0 (68 atoms): 192 s on 8 vCPUs (Intel Xeon).", "r²SCAN+rVV10 points of a first look at a cluster (first steps chosen on PET-MAD-S v1.6.0, corrected to them), in the DFT code, 6 runs (68 atoms): 15 to 19 s each on one H100.", "r²SCAN+rVV10 points of a first look at a cluster (first steps chosen on PET-OMat-S v1.0.0, corrected to them), in the DFT code, 6 runs (68 atoms): 14 to 18 s each on one H100.", "r²SCAN+rVV10 points that relax a cluster, with the search for lower states (first steps chosen on PET-OMat-S v1.0.0, corrected to them), in the DFT code, 2 runs (68 atoms): 21 to 22 s each on one H100.", "r²SCAN+rVV10 points that relax a cluster, with the search for lower states (first steps chosen on PET-MAD-S v1.6.0, corrected to them), in the DFT code, 2 runs (68 atoms): 30 to 31 s each on one H100.", "RPBE points that relax a cluster, with the search for lower states (first steps chosen on PET-OMat-S v1.0.0, corrected to them), in the DFT code (68 atoms): 18 s on one H100.", "PBEsol points that relax a cluster, with the search for lower states (first steps chosen on PET-OMat-S v1.0.0, corrected to them), in the DFT code (68 atoms): 20 s on one H100.", "r²SCAN+rVV10 single points of a cluster lifted off its slab, with the search for lower states, in the DFT code, 2 runs (4 atoms): 10 s each on one H100.", "RPBE points that relax a cluster, with the search for lower states (first steps chosen on PET-MAD-S v1.6.0, corrected to them), in the DFT code (68 atoms): 20 s on one H100.", "PBEsol points that relax a cluster, with the search for lower states (first steps chosen on PET-MAD-S v1.6.0, corrected to them), in the DFT code (68 atoms): 19 s on one H100."]}